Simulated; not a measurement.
{"formula": "Be2Cm2GeO7", "space_group": "P-42_1m", "property": "Bader charges", "method": {"name": "r²SCAN, with Bader's analysis of the density", "program": "our DFT code", "known_error": "In our tests on over 100 crystals, our DFT code's and VASP's mean charges of an element differed by 0.01 e in the median, and by about 0.3 e at most, in perchlorates, where our DFT code's match a calculation with all the electrons."}, "notes": ["Sites are numbered by element in the order of the structure's list, and are given only where an element's atoms differ by 0.05 e or more.", "A Bader charge is not an oxidation state: in a salt it's usually smaller, and in an alloy it also counts how the atoms share the space.", "Our own script averages the atoms' charges, and gives any maximum of the density on a bond between two like atoms of a non-metal or metalloid to those atoms.", "The values leave out spin–orbit coupling.", "The remaining notes are on the crystal's structure and ground state.", "Nearly all the compounds of Cm from which the hull is built are copies of like elements' compounds, so a missing competing phase is likelier than usual.", "The gap in r²SCAN is typically 20 to 30% too narrow, by our tests.", "With spin–orbit coupling a gap in r²SCAN is usually too narrow, so it needn't be nearer the real one than the gap without.", "r²SCAN can choose the wrong magnetic order, or give one to a crystal that really has none."], "structure": {"cell": {"a": 7.549, "c": 4.882}, "sites": [["Be", "4e", 0.1342, 0.6342, 0.0417], ["Cm", "4e", 0.3412, 0.8412, 0.4958], ["Ge", "2a", 0, 0, 0], ["O", "2c", 0, 0.5, 0.1713], ["O", "4e", 0.1426, 0.6426, 0.7184], ["O", "8f", 0.0786, 0.8273, 0.2055]], "relaxed_in": "r²SCAN", "starting_structure": "a guess, made by putting other elements into another crystal's structure, with its cell estimated from like compounds, by learned potentials and a fit to DFT's volumes"}, "values": {"mean_charges_e": {"Be": 1.76, "Cm": 2.17, "Ge": 2.48, "O": -1.48}, "charges_of_unlike_sites_e": {"O1": -1.58, "O2": -1.51, "O3": -1.43}, "mean_basin_volumes_Å3": {"Be": 1.4, "Cm": 16.8, "Ge": 7.3, "O": 13.6}}, "ground_state": {"method": "r²SCAN", "program": "our DFT code", "energy_above_hull_meV_per_atom": 0, "magnetic_order": "antiferromagnetic"}, "run_times": {"this_property": ["Our DFT code, r²SCAN single point with Bader charges (24 atoms, 144 k-points, spin-polarised): 82 s on 16 vCPUs (Intel Xeon)."]}}